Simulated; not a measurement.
{"material": "I4₁md NbP(001) on Pnma GeS(001)", "family": "metals on semiconductors and insulators", "design": {"substrate": "GeS", "film": "NbP", "fit": 1}, "method": "One abrupt interface between two stoichiometric slabs in vacuum, at 0 K, with the film strained to the substrate. The bulk runs that line the slabs up are on that build too, but HSE06's edges are from an earlier one, and keep the places that they have there against the middle of r²SCAN+rVV10's gap. Indices are on the axes of each space group's standard setting. Each crystal was relaxed beforehand in r²SCAN+rVV10 in VASP. The learned potential PET-MAD ranked its faces and endings, and with D3 chose the arrangement, and but for magnetic metals and some other magnets set the film's thinning and inner displacements and each slab's far face, which DFT holds as they are. On earlier builds of our DFT code (PAW, 480 eV, dipole correction), r²SCAN+rVV10 first relaxed up to 6 Å on each side of the interface, and the same atoms of each slab alone, for up to three pairs of endings. The reported pair is the one that then had the highest work of separation less the cost of its two cuts, which is the potential's less what the bare slabs gain in DFT. The (001) of NbP is cut with its metal outermost. Wherever its bare slab's outer plane isn't yet wholly of P, the method starts that slab again with its outer bilayer slid and turned over, so that each Nb lies over an atom of P in the next bilayer, and each P over one of Nb. The film is then joined to the substrate again. PET-MAD, with D3, tries 48 placings of the two relaxed slabs as rigid bodies, and r²SCAN+rVV10 relaxes the best. That cell ends 0.54 J/m² above the first, so the first is reported. In the reported joined cell, NbP's outer plane is still wholly of Nb. The other bare slab is the search's own, and may not be its lowest. Band edges are those of the unstrained bulk crystals in HSE06, plus any spin–orbit shift, lined up by the atoms' potentials in each slab's middle, and followed to the interface along any field there. The spin–orbit shifts of GeS are from r²SCAN in VASP.", "check_against_measurements": {"summary": "The barriers were compared with published measurements on 249 pairs, whatever face was measured and with a pair's two barriers related by its measured gap, and were 0.45 eV off for electrons and 0.53 for holes (root mean square), with the largest misses on wide gaps. Their differences between two substrates under one metal beat predicting none, though for electrons only narrowly without the gaps of over 5 eV, but those between two metals on one substrate didn't: they were 0.44 eV off against 0.38, though 70% of those measured at 0.2 eV or more had the right sign. The works were compared with those of 62 pairs, mostly from liquid drops on ceramics or glass and then raised by 28% (the median by which the solid metals' calculated surface energies exceed their liquids' measured surface tensions), and were 0.76 J/m² too high on average, most of all on nitrides, SiC and diamond, and their differences were worse than predicting none (1.04 against 0.54 J/m²). The dipole is unchecked. Where two metals' barriers were calculated to differ by 0.65 eV or more, the measured difference was typically a third of that, so a ranking of metals is the calculation's, and may not hold in real contacts. The 25 electron barriers that were calculated at 0.6 eV or less, with 1.5 eV or more for holes, were 0.5 eV too low on average. About a fifth of the library was added after this comparison: most of its magnets, ordered alloys and semimetals, every crystal of over 24 atoms, and those with Pr, Nd or a noble gas. Eleven electron barriers with those metals, seven of them Cr's, were then 0.77 eV off, or 0.43 without Cr on BN, which was 2.2 eV too low. Three more were stopped unfinished.", "properties": {"electron barrier": {"bar": "missed, with an error in a change of substrate of 0.63 eV, against a bar of 0.40 and 1.31 for predicting no change", "least_change_taken_as_resolved": "0.65 eV"}, "hole barrier": {"bar": "missed, with an error in a change of substrate of 0.80 eV, against a bar of 0.40 and 1.71 for predicting no change", "least_change_taken_as_resolved": "0.8 eV"}}, "failed": {"a barrier's change between two metals on one substrate": "an error of 0.44 eV, against a bar of 0.40 and 0.38 for predicting no change", "work of separation": "an error in a change of 1.04 J/m², against a bar of 0.45 and 0.54 for predicting no change"}}, "known_limit": "Against measurements of liquid metals on crystals with a gap, this method's works of separation did worse than predicting no change. They are those of ideal, clean faces, and can be many times the measured ones, above all on diamond, SiC and nitrides.", "warnings": ["Nothing tests how far the two crystals would react in time, or whether this interface could be grown. Other faces, endings or oxygen contents can give very different values."], "caution": "Some of these results are doubtful; see the notes after them.", "substrate": {"formula": "GeS", "space_group": "Pnma", "lattice_lengths_A": [10.519, 3.602, 4.409], "face": "(001)", "cells_in_the_ending": 1, "outer_planes_before_relaxing": "Ge, S₂ at 1.6 Å, Ge at 2.2 Å", "on_the_relaxed_bare_face": "each element's outermost atom lies at a depth of 0.0 Å for Ge and 1.2 Å for S", "hse06_gap_eV": 1.69, "r2scan_rvv10_gap_without_spin_orbit_coupling_eV": 1.31, "spin_orbit_coupling_included": true, "bare_ionisation_energy_eV": 5.12, "bare_electron_affinity_eV": 3.43}, "film": {"formula": "NbP", "space_group": "I4_1md", "lattice_lengths_A": [3.334, 3.334, 11.399], "face": "(001)", "cells_in_the_ending": 1, "outer_planes_before_relaxing": "Nb, P at 0.9 Å, Nb at 2.8 Å", "on_the_relaxed_bare_face": "each element's outermost atom lies at a depth of 0.0 Å for P and 0.9 Å for Nb", "note": "The lattice lengths are the unstrained crystal's, and the bare levels the strained film's.", "bare_work_function_eV": 4.61}, "fit": "10 cells of NbP(001) on 3 of GeS(001), with [130] along [100], in 113.7 Å² and 220 atoms; the film is strained by +2.5% and −0.2% in the plane and −0.9% along its normal", "values": {"electron_barrier_eV": 1.11, "hole_barrier_eV": 0.57, "work_of_separation_J_per_m2": 1.09, "shortest_distance_across_A": 2.36, "interface_dipole_eV": 0.06}, "standard_errors": {}, "definitions": {"electron_barrier_eV": "The substrate's conduction edge less the Fermi level.", "hole_barrier_eV": "The Fermi level less the substrate's valence edge.", "work_of_separation_J_per_m2": "The energy to part the interface into two relaxed slabs, with the film still strained.", "shortest_distance_across_A": "The shortest distance between an atom of the substrate and one of the film.", "interface_dipole_eV": "How far joining raises the film's levels against the substrate's, from where a common vacuum level puts them."}, "search": ["the learned potential PET-MAD, with D3's dispersion, relaxed 32 placings, and has a work of separation of 2.53 J/m² for this one, against its own bare slabs", "GeS ends, before relaxing and in one cell of its face, in Ge, S₂ at 1.6 Å, Ge at 2.2 Å", "NbP ends, before relaxing and in one cell of its face, in Nb, P at 0.9 Å, Nb at 2.8 Å"], "other_endings": [], "bonding": "shortest distance across 2.36 Å (Nb–S, the film's atom first); contacts within 1.17 times their covalent radii and 0.7 Å of both atoms' shortest: Nb–S 8.8 per nm² at 2.36–2.93 Å, P–Ge 0.9 per nm² at 2.54 Å, Nb–Ge 14.1 per nm² at 2.61–2.97 Å", "structure": {"cell_A": [[0.0, 10.519, 0.0], [-10.806, 0.0, 0.0], [0.0, 0.0, 50.4]], "symbols": "Ge S S Ge Ge S S Ge Ge S S Ge Ge S S Ge Ge S S Ge Ge S S Ge Ge S S Ge Ge S S Ge Ge S S Ge Ge S S Ge Ge S S Ge Ge S S Ge Ge S S Ge Ge S S Ge Ge S S Ge Ge S S Ge Ge S S Ge Ge S S Ge Ge S S Ge Ge S S Ge Ge S S Ge Ge S S Ge Ge S S Ge Ge S S Ge Ge S S Ge Ge S S Ge Ge S S Ge Ge S S Ge Ge S S Ge Ge S S Ge P Nb P Nb P Nb P Nb P Nb P Nb P Nb P Nb P Nb P Nb P Nb P Nb P Nb P Nb P Nb P Nb P Nb P Nb P Nb P Nb P Nb P Nb P Nb P Nb P Nb P Nb P Nb P Nb P Nb P Nb P Nb P Nb P Nb P Nb P Nb P Nb P Nb P Nb P Nb P Nb P Nb P Nb P Nb P Nb P Nb P Nb P Nb P Nb P Nb P Nb", "substrate_atoms": 120, "positions_from_the_learned_potential_A": [[-4.5, 0.47, 7.3], [-6.3, 1.48, 8.57], [-4.5, 8.92, 8.58], [-6.31, 3.92, 9.06], [-6.3, 9.25, 10.18], [-4.5, 3.63, 10.63], [-6.3, 6.89, 10.76], [-4.5, 1.26, 11.36], [-4.5, 6.58, 12.35], [-6.3, 1.61, 12.95], [-4.5, 8.92, 13.06], [-6.3, 3.96, 13.61], [-6.3, 9.22, 14.65], [-4.5, 3.66, 15.2], [-6.3, 6.85, 15.26], [-4.5, 1.3, 15.81], [-4.5, 6.56, 16.86], [-6.3, 1.59, 17.41], [-4.5, 8.92, 17.47], [-6.3, 3.96, 18.02], [-6.3, 9.22, 19.06], [-4.5, 3.66, 19.61], [-6.3, 6.85, 19.67], [-4.5, 1.3, 20.22], [-4.5, 6.56, 21.27], [-6.3, 1.59, 21.82], [-4.5, 8.92, 21.88], [-6.3, 3.96, 22.43], [-6.3, 9.22, 23.47], [-4.5, 3.65, 23.99], [-6.34, 6.93, 24.14], [-4.45, 1.34, 24.81], [-4.65, 6.31, 25.72], [-6.36, 1.68, 26.06], [-4.62, 8.44, 26.96], [-5.94, 0.88, 28.73], [-6.47, 8.98, 28.55], [-3.66, 0.07, 29.11], [-6.22, 6.19, 28.92], [-5.04, 3.13, 28.75], [-0.89, 0.47, 7.3], [-2.69, 1.48, 8.57], [-0.9, 8.92, 8.58], [-2.7, 3.92, 9.06], [-2.7, 9.25, 10.18], [-0.9, 3.63, 10.63], [-2.7, 6.89, 10.76], [-0.89, 1.26, 11.36], [-0.9, 6.58, 12.35], [-2.69, 1.61, 12.95], [-0.9, 8.92, 13.06], [-2.7, 3.96, 13.61], [-2.7, 9.22, 14.65], [-0.9, 3.66, 15.2], [-2.7, 6.85, 15.26], [-0.9, 1.3, 15.81], [-0.9, 6.56, 16.86], [-2.7, 1.59, 17.41], [-0.9, 8.92, 17.47], [-2.7, 3.96, 18.02], [-2.7, 9.22, 19.06], [-0.9, 3.66, 19.61], [-2.7, 6.85, 19.67], [-0.9, 1.3, 20.22], [-0.9, 6.56, 21.27], [-2.7, 1.59, 21.82], [-0.9, 8.92, 21.88], [-2.7, 3.96, 22.43], [-2.7, 9.22, 23.47], [-0.87, 3.63, 24.0], [-2.79, 6.91, 24.27], [-1.0, 1.29, 24.69], [-1.02, 6.14, 25.77], [-2.6, 1.88, 26.35], [-1.09, 8.13, 27.35], [-2.72, 2.37, 28.74], [-3.04, 7.75, 28.64], [-0.53, 0.68, 29.08], [-3.26, 5.43, 28.81], [-0.08, 4.71, 29.48], [-8.1, 0.47, 7.3], [-9.9, 1.48, 8.57], [-8.1, 8.92, 8.58], [-9.91, 3.92, 9.06], [-9.9, 9.25, 10.18], [-8.11, 3.63, 10.63], [-9.9, 6.89, 10.76], [-8.1, 1.26, 11.36], [-8.1, 6.58, 12.35], [-9.9, 1.61, 12.95], [-8.1, 8.92, 13.06], [-9.91, 3.96, 13.61], [-9.91, 9.22, 14.65], [-8.1, 3.66, 15.2], [-9.91, 6.85, 15.26], [-8.1, 1.3, 15.81], [-8.1, 6.56, 16.86], [-9.91, 1.59, 17.41], [-8.1, 8.92, 17.47], [-9.91, 3.96, 18.02], [-9.91, 9.22, 19.06], [-8.1, 3.66, 19.61], [-9.91, 6.85, 19.67], [-8.1, 1.3, 20.22], [-8.1, 6.56, 21.27], [-9.91, 1.59, 21.82], [-8.1, 8.92, 21.88], [-9.91, 3.96, 22.43], [-9.91, 9.22, 23.47], [-8.13, 3.67, 24.02], [-9.97, 6.89, 24.36], [-7.97, 1.28, 24.46], [-8.14, 6.47, 25.8], [-9.83, 1.14, 25.96], [-8.4, 8.7, 27.26], [-10.19, 2.37, 27.95], [-10.08, 8.25, 28.88], [-8.16, 2.16, 29.07], [-9.65, 4.96, 27.37], [-8.38, 5.6, 29.19], [-2.11, 0.48, 43.1], [-10.76, 9.94, 42.24], [-2.66, 2.05, 40.31], [-0.5, 1.0, 39.37], [-4.28, 1.53, 37.48], [-2.12, 0.48, 36.55], [-3.75, 10.48, 34.65], [-1.58, 9.41, 33.76], [-2.11, 0.48, 31.89], [-10.74, 9.92, 31.0], [-9.68, 1.53, 43.1], [-7.51, 0.48, 42.24], [-10.22, 3.11, 40.31], [-8.06, 2.06, 39.37], [-1.04, 2.58, 37.48], [-9.69, 1.53, 36.55], [-0.51, 0.98, 34.68], [-9.13, 10.46, 33.74], [-9.72, 1.52, 31.88], [-7.57, 0.52, 30.97], [-6.44, 2.58, 43.1], [-4.27, 1.53, 42.24], [-6.98, 4.16, 40.31], [-4.82, 3.11, 39.37], [-8.61, 3.63, 37.48], [-6.45, 2.58, 36.55], [-8.06, 2.04, 34.67], [-5.92, 1.01, 33.73], [-6.45, 2.63, 31.82], [-4.3, 1.53, 31.03], [-1.03, 7.84, 43.1], [-9.68, 6.79, 42.24], [-1.58, 9.42, 40.31], [-10.22, 8.37, 39.37], [-3.2, 8.89, 37.48], [-1.04, 7.84, 36.55], [-2.68, 7.32, 34.67], [-0.52, 6.29, 33.8], [-1.1, 7.84, 31.83], [-9.75, 6.75, 31.06], [-8.6, 8.89, 43.1], [-6.43, 7.84, 42.24], [-9.14, 10.47, 40.31], [-6.98, 9.42, 39.37], [-10.77, 9.95, 37.48], [-8.61, 8.89, 36.55], [-10.22, 8.38, 34.67], [-8.07, 7.32, 33.75], [-8.57, 8.88, 31.8], [-6.46, 7.79, 30.91], [-5.36, 9.94, 43.1], [-3.19, 8.89, 42.24], [-5.9, 1.0, 40.31], [-3.74, 10.47, 39.37], [-7.52, 0.48, 37.48], [-5.36, 9.94, 36.55], [-6.98, 9.42, 34.66], [-4.83, 8.36, 33.73], [-5.42, 9.92, 31.83], [-3.24, 8.96, 30.97], [-10.76, 4.68, 43.1], [-8.6, 3.63, 42.24], [-0.49, 6.26, 40.31], [-9.14, 5.21, 39.37], [-2.12, 5.74, 37.48], [-10.77, 4.69, 36.55], [-1.59, 4.16, 34.68], [-10.23, 3.08, 33.8], [-0.0, 4.64, 32.01], [-8.66, 3.64, 31.02], [-7.52, 5.74, 43.1], [-5.35, 4.68, 42.24], [-8.06, 7.31, 40.31], [-5.9, 6.26, 39.37], [-9.69, 6.79, 37.48], [-7.53, 5.74, 36.55], [-9.15, 5.21, 34.67], [-6.98, 4.15, 33.76], [-7.52, 5.72, 31.9], [-5.36, 4.73, 30.82], [-4.28, 6.79, 43.1], [-2.11, 5.74, 42.24], [-4.82, 8.37, 40.31], [-2.66, 7.32, 39.37], [-6.44, 7.84, 37.48], [-4.28, 6.79, 36.55], [-5.9, 6.26, 34.66], [-3.73, 5.22, 33.71], [-4.28, 6.83, 31.81], [-2.1, 5.71, 30.97], [-3.19, 3.63, 43.1], [-1.03, 2.58, 42.24], [-3.74, 5.21, 40.31], [-1.58, 4.16, 39.37], [-5.36, 4.69, 37.48], [-3.2, 3.63, 36.55], [-4.82, 3.12, 34.65], [-2.66, 2.07, 33.75], [-3.17, 3.63, 31.81], [-1.04, 2.53, 30.86]], "relaxed_positions_A": [[-4.5, 0.47, 7.3], [-6.3, 1.48, 8.57], [-4.5, 8.92, 8.58], [-6.31, 3.92, 9.06], [-6.3, 9.25, 10.18], [-4.5, 3.63, 10.63], [-6.3, 6.89, 10.76], [-4.5, 1.26, 11.36], [-4.5, 6.58, 12.35], [-6.3, 1.61, 12.95], [-4.5, 8.92, 13.06], [-6.3, 3.96, 13.61], [-6.3, 9.22, 14.65], [-4.5, 3.66, 15.2], [-6.3, 6.85, 15.26], [-4.5, 1.3, 15.81], [-4.5, 6.56, 16.86], [-6.3, 1.59, 17.41], [-4.5, 8.92, 17.47], [-6.3, 3.96, 18.02], [-6.3, 9.22, 19.06], [-4.5, 3.66, 19.61], [-6.3, 6.85, 19.67], [-4.5, 1.3, 20.22], [-4.5, 6.56, 21.27], [-6.3, 1.59, 21.82], [-4.5, 8.92, 21.88], [-6.3, 3.96, 22.43], [-6.3, 9.22, 23.47], [-4.49, 3.65, 23.99], [-6.33, 6.91, 24.11], [-4.43, 1.32, 24.73], [-4.62, 6.28, 25.7], [-6.33, 1.6, 26.03], [-4.6, 8.44, 26.93], [-5.94, 0.98, 28.69], [-6.45, 9.05, 28.51], [-3.69, 0.08, 29.07], [-6.24, 6.21, 28.88], [-4.98, 3.23, 28.59], [-0.89, 0.47, 7.3], [-2.69, 1.48, 8.57], [-0.9, 8.92, 8.58], [-2.7, 3.92, 9.06], [-2.7, 9.25, 10.18], [-0.9, 3.63, 10.63], [-2.7, 6.89, 10.76], [-0.89, 1.26, 11.36], [-0.9, 6.58, 12.35], [-2.69, 1.61, 12.95], [-0.9, 8.92, 13.06], [-2.7, 3.96, 13.61], [-2.7, 9.22, 14.65], [-0.9, 3.66, 15.2], [-2.7, 6.85, 15.26], [-0.9, 1.3, 15.81], [-0.9, 6.56, 16.86], [-2.7, 1.59, 17.41], [-0.9, 8.92, 17.47], [-2.7, 3.96, 18.02], [-2.7, 9.22, 19.06], [-0.9, 3.66, 19.61], [-2.7, 6.85, 19.67], [-0.9, 1.3, 20.22], [-0.9, 6.56, 21.27], [-2.7, 1.59, 21.82], [-0.9, 8.92, 21.88], [-2.7, 3.96, 22.43], [-2.7, 9.22, 23.47], [-0.87, 3.63, 24.0], [-2.77, 6.87, 24.22], [-0.98, 1.27, 24.59], [-1.0, 6.06, 25.73], [-2.59, 1.65, 26.28], [-1.06, 8.1, 27.28], [-2.7, 2.29, 28.7], [-3.03, 7.79, 28.62], [-0.56, 0.58, 28.99], [-3.3, 5.46, 28.79], [-0.12, 4.69, 29.46], [-8.1, 0.47, 7.3], [-9.9, 1.48, 8.57], [-8.1, 8.92, 8.58], [-9.91, 3.92, 9.06], [-9.9, 9.25, 10.18], [-8.11, 3.63, 10.63], [-9.9, 6.89, 10.76], [-8.1, 1.26, 11.36], [-8.1, 6.58, 12.35], [-9.9, 1.61, 12.95], [-8.1, 8.92, 13.06], [-9.91, 3.96, 13.61], [-9.91, 9.22, 14.65], [-8.1, 3.66, 15.2], [-9.91, 6.85, 15.26], [-8.1, 1.3, 15.81], [-8.1, 6.56, 16.86], [-9.91, 1.59, 17.41], [-8.1, 8.92, 17.47], [-9.91, 3.96, 18.02], [-9.91, 9.22, 19.06], [-8.1, 3.66, 19.61], [-9.91, 6.85, 19.67], [-8.1, 1.3, 20.22], [-8.1, 6.56, 21.27], [-9.91, 1.59, 21.82], [-8.1, 8.92, 21.88], [-9.91, 3.96, 22.43], [-9.91, 9.22, 23.47], [-8.12, 3.66, 24.02], [-9.96, 6.85, 24.33], [-7.97, 1.27, 24.4], [-8.1, 6.42, 25.74], [-9.85, 1.14, 25.94], [-8.36, 8.7, 27.17], [-10.2, 2.34, 27.91], [-10.01, 8.12, 28.75], [-8.17, 2.19, 29.03], [-9.65, 4.91, 27.36], [-8.37, 5.66, 29.15], [-2.13, 0.51, 43.12], [-10.78, 9.98, 42.26], [-2.67, 2.09, 40.33], [-0.51, 1.04, 39.39], [-4.3, 1.56, 37.5], [-2.14, 0.51, 36.57], [-3.77, 10.5, 34.67], [-1.61, 9.45, 33.76], [-2.11, 0.51, 31.87], [-10.76, 9.95, 30.97], [-9.7, 1.56, 43.12], [-7.53, 0.51, 42.26], [-10.24, 3.14, 40.33], [-8.08, 2.09, 39.39], [-1.06, 2.62, 37.5], [-9.71, 1.56, 36.57], [-0.52, 1.03, 34.7], [-9.16, 10.5, 33.76], [-9.73, 1.53, 31.87], [-7.6, 0.54, 30.92], [-6.46, 2.61, 43.12], [-4.29, 1.56, 42.26], [-7.0, 4.19, 40.33], [-4.84, 3.14, 39.39], [-8.62, 3.67, 37.5], [-6.46, 2.61, 36.57], [-8.07, 2.08, 34.68], [-5.93, 1.04, 33.71], [-6.44, 2.65, 31.8], [-4.29, 1.58, 30.96], [-1.05, 7.87, 43.12], [-9.69, 6.82, 42.26], [-1.59, 9.45, 40.33], [-10.24, 8.4, 39.39], [-3.22, 8.93, 37.5], [-1.06, 7.87, 36.57], [-2.7, 7.35, 34.68], [-0.54, 6.31, 33.81], [-1.13, 7.87, 31.84], [-9.75, 6.79, 31.06], [-8.62, 8.92, 43.12], [-6.45, 7.87, 42.26], [-9.16, 10.5, 40.33], [-7.0, 9.45, 39.39], [-10.79, 9.98, 37.5], [-8.62, 8.93, 36.57], [-10.25, 8.41, 34.68], [-8.09, 7.35, 33.75], [-8.6, 8.94, 31.82], [-6.49, 7.84, 30.88], [-5.37, 9.98, 43.12], [-3.21, 8.92, 42.26], [-5.92, 1.04, 40.33], [-3.76, 10.5, 39.39], [-7.54, 0.51, 37.5], [-5.38, 9.98, 36.57], [-7.0, 9.45, 34.67], [-4.85, 8.4, 33.71], [-5.43, 9.96, 31.8], [-3.25, 9.0, 30.96], [-10.78, 4.72, 43.12], [-8.61, 3.66, 42.26], [-0.51, 6.3, 40.33], [-9.16, 5.24, 39.39], [-2.14, 5.77, 37.5], [-10.79, 4.72, 36.57], [-1.61, 4.19, 34.7], [-10.24, 3.12, 33.79], [0.0, 4.7, 31.99], [-8.66, 3.7, 31.0], [-7.54, 5.77, 43.12], [-5.37, 4.72, 42.26], [-8.08, 7.35, 40.33], [-5.92, 6.3, 39.39], [-9.7, 6.82, 37.5], [-7.54, 5.77, 36.57], [-9.16, 5.25, 34.7], [-7.0, 4.19, 33.75], [-7.53, 5.76, 31.87], [-5.36, 4.76, 30.76], [-4.29, 6.82, 43.12], [-2.13, 5.77, 42.26], [-4.84, 8.4, 40.33], [-2.68, 7.35, 39.39], [-6.46, 7.87, 37.5], [-4.3, 6.82, 36.57], [-5.92, 6.3, 34.67], [-3.75, 5.25, 33.71], [-4.32, 6.87, 31.79], [-2.08, 5.74, 30.91], [-3.21, 3.66, 43.12], [-1.05, 2.61, 42.26], [-3.76, 5.24, 40.33], [-1.59, 4.19, 39.39], [-5.38, 4.72, 37.5], [-3.22, 3.67, 36.57], [-4.83, 3.14, 34.67], [-2.67, 2.1, 33.74], [-3.15, 3.66, 31.8], [-1.02, 2.56, 30.84]], "largest_force_eV_per_A": 0.072}, "notes_on_the_results": {"warnings": ["The joined cell has rearranged, moving an atom of S in GeS by 3.7 Å, and another search could end elsewhere.", "The crystals have begun to react or mix, and the values include that. These atoms have lost at least half of their shortest bonds to their own crystal, and are bonded to the other: 1 Ge of GeS (from S to Nb) and 1 Ge of GeS (from S to P).", "Alone, the slab of NbP has rearranged, moving an atom of Nb by 2.0 Å. Its bare levels are that slab's, and the work is measured against it.", "The new slab is one more start, and not a search of the face's reconstructions, and the second joined cell is one more placing. A lower joined cell would have a higher work, and could have another line-up and dipole. The comparison with measurements had each search's own bare slabs and joined cell, so it doesn't test a work that is found this way."]}, "run_times": ["structure search with the learned potential PET-MAD and D3 (220 atoms): 621 s on 16 vCPUs (AMD EPYC).", "r²SCAN+rVV10 potentials and edges of a bulk crystal in our DFT code (8 atoms): 6 s on 16 vCPUs (Intel Xeon).", "HSE06 band edges of a bulk crystal in our DFT code (8 atoms): 6 s on 16 vCPUs (AMD EPYC).", "r²SCAN+rVV10 relaxation of a slab in our DFT code, 3 runs (100 to 220 atoms): 91 to 898 s each on 16 vCPUs (AMD EPYC).", "r²SCAN+rVV10 single point of a slab in our DFT code (220 atoms): 300 s on 60 vCPUs (Intel Xeon).", "r²SCAN+rVV10 single point of a slab in our DFT code, 2 runs (100 to 120 atoms): 106 to 184 s each on 16 vCPUs (AMD EPYC).", "r²SCAN+rVV10 single point of a slab in our DFT code, 2 runs (220 atoms): 291 to 604 s each on 32 vCPUs (AMD EPYC, Intel Xeon).", "r²SCAN+rVV10 single point of a slab in our DFT code, 3 runs (100 to 120 atoms): 52 to 82 s each on 16 vCPUs (AMD EPYC).", "potentials and band edges of a bulk crystal in our DFT code, in r²SCAN+rVV10 (8 atoms): 5 s on 16 vCPUs (Intel Xeon).", "r²SCAN+rVV10 relaxation of a slab in our DFT code (100 atoms): 115 s on 8 vCPUs (AMD EPYC).", "search of a film's placings with the learned potential PET-MAD and D3 (220 atoms): 107 s on 16 vCPUs (Intel Xeon).", "r²SCAN+rVV10 relaxation of a slab in our DFT code (220 atoms): 285 s on 32 vCPUs (AMD EPYC).", "HSE06 band edges of GeS, at listed points and over the zone, in our DFT code (8 atoms): 12 s on 16 vCPUs (AMD EPYC)."]}